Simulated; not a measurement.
{"title": "Ordered monolayers of R–PO(OH)₂ (R = 11-hydroxyundecyl) on bare wurtzite ZnO(10-10)", "method": "Plane-wave PAW DFT in VASP 6.6.1, at 0 K with no vibrations. rev-vdW-DF2 relaxed the structures, and r²SCAN+rVV10, optB88-vdW and BEEF-vdW are single points on those. The three vdW-DFs use VASP's recommended PAW datasets at 500 eV, and r²SCAN+rVV10 harder ones at 600 eV. The single points have real-space projectors, a dipole correction and on a metal a finer mesh of k-points than the relaxations. Smearing is Gaussian, of 0.15 eV on a metal and otherwise 0.03, and energies are extrapolated to none. At each density, rigid molecules with extended chains were packed from random starts, the learned potential PET-MAD-S with D3 relaxed and varied the best of those, and DFT relaxed the lowest few. The free molecule is the lowest of up to four conformers, with its chain extended. A second search on the potential began from the lowest arrangements of the heads and their protons that it had found with ethyl tails. Where a layer seemed to lie too high it had a further start, which was built from a like layer with another tail or on a like face, or came from a longer search on the potential.", "known_errors": "This kind of calculation missed our marks against measured monolayers, each of which was compared at its measured density, or else at the one with the lowest energy per molecule. For 33 layers the change of work function was off by 0.5 to 0.6 eV (69 to 87%, by the functional), mostly too negative, which is about as poor as guessing one value. Only 8 of those were measured from a clean face, and there rev-vdW-DF2 was off by 0.4 eV (56%). The tilts of 22 were off by 23° (109%), mostly too large. The thicknesses of 13 were off by 18%, and the densities of 18 by 19%, both mostly too small. The energies are unchecked. A second, harder search of 55 random layers found a packing over 0.1 eV lower for 3 of them, by up to 0.3 eV (16%). It moved their changes of work function, which depend strongly on the packing, by about 0.14 eV (12%) on average, and by up to 1.6 eV. Finer k-points moved 16 layers' energies by at most 0.02 eV (0.3% on average). The layer is a perfect crystal with at most three molecules in its cell, on a flat face. So small a cell can space the heads unevenly, which overstates a layer's crowding. A real layer has disordered chains, domains and pinholes, and may rebuild the face, as thiolates do on Cu, Ag and Au by binding adatoms. The search started from the stated form of the head, with acidic protons free to move, so another form may be lower. No barrier to forming the layer, or to its falling apart, was calculated. The energies leave out the entropy that a gas loses on binding, and any solvent, so they don't by themselves say which density forms. ", "face": {"name": "bare wurtzite ZnO(10-10)", "made": "The slab was cut from the bulk crystal, with 4 bilayers, of which the lowest 2 are held. Its back is bare and relaxed. It keeps the lattice constants of r²SCAN+rVV10, and was relaxed again in each layer's own cell."}, "molecule": {"formula": "C₁₁H₂₅O₄P", "smiles": "OP(=O)(O)CCCCCCCCCCCO", "R": "11-hydroxyundecyl"}, "equation": "R–PO(OH)₂ → RPO₃H* + H*", "notation": "* marks what is on the face, and a negative energy is downhill from the clean face and the gas. The H* is on one of the face's anions. A tilt is from the face's normal, and the thickness runs from the clean face's highest atom to each molecule's highest, both other than H, and is averaged over the cell's molecules. The change of work function is that of the vacuum level over the face, against that under the slab. It leaves out band bending.", "layers": [{"molecules_per_nm²": 3.98, "area_per_molecule_Å²": 25.1, "molecules_in_the_cell": 2, "k_points": "2×3", "energy_of_the_equation_per_molecule_eV": {"rev-vdW-DF2": -3.79, "r²SCAN+rVV10": -4.05, "optB88-vdW": -4.32, "BEEF-vdW": -3.24}, "energy_per_area_in_rev-vdW-DF2_eV_per_nm²": -15.1, "change_of_work_function_eV": {"rev-vdW-DF2": 0.77, "r²SCAN+rVV10": 0.88, "optB88-vdW": 0.78, "BEEF-vdW": 0.91}, "tilt_of_each_tail_degrees": [41, 46], "thickness_Å": 13.9, "gauche_bonds_within_the_cell's_tails": 0, "each_molecule's_bonds_to_the_face_Å": ["O–Zn 1.91, O–Zn 1.99", "O–Zn 1.92"], "packings_relaxed_with_the_potential": 476, "DFT's_other_packings_above_it_eV_per_molecule": [0.01, 0.04, 0.05], "doubts": ["Some of these results are doubtful; see the notes after them."], "notes_on_the_results": {"doubts": ["A proton has passed between the cell's heads, which hold 0 and 2 acidic H, so the equation gives only their average form."]}}, {"molecules_per_nm²": 2.98, "area_per_molecule_Å²": 33.5, "molecules_in_the_cell": 1, "k_points": "3×3", "energy_of_the_equation_per_molecule_eV": {"rev-vdW-DF2": -4.02, "r²SCAN+rVV10": -4.29, "optB88-vdW": -4.5, "BEEF-vdW": -3.64}, "energy_per_area_in_rev-vdW-DF2_eV_per_nm²": -12.0, "change_of_work_function_eV": {"rev-vdW-DF2": -1.27, "r²SCAN+rVV10": -1.19, "optB88-vdW": -1.26, "BEEF-vdW": -1.14}, "tilt_of_each_tail_degrees": [55], "thickness_Å": 11.5, "gauche_bonds_within_the_cell's_tails": 0, "each_molecule's_bonds_to_the_face_Å": ["O–Zn 1.95, O–Zn 1.99"], "packings_relaxed_with_the_potential": 240, "DFT's_other_packings_above_it_eV_per_molecule": [0.03, 0.09]}, {"molecules_per_nm²": 2.39, "area_per_molecule_Å²": 41.9, "molecules_in_the_cell": 2, "k_points": "2×2", "energy_of_the_equation_per_molecule_eV": {"rev-vdW-DF2": -4.04, "r²SCAN+rVV10": -4.34, "optB88-vdW": -4.51, "BEEF-vdW": -3.7}, "energy_per_area_in_rev-vdW-DF2_eV_per_nm²": -9.6, "change_of_work_function_eV": {"rev-vdW-DF2": 0.14, "r²SCAN+rVV10": 0.23, "optB88-vdW": 0.15, "BEEF-vdW": 0.26}, "tilt_of_each_tail_degrees": [64, 63], "thickness_Å": 10.1, "gauche_bonds_within_the_cell's_tails": 0, "each_molecule's_bonds_to_the_face_Å": ["O–Zn 1.92, O–Zn 1.96", "O–Zn 1.91, O–Zn 1.96"], "packings_relaxed_with_the_potential": 479, "DFT's_other_packings_above_it_eV_per_molecule": [0.03, 0.07, 0.14], "notes_on_the_results": {"doubts": ["Protons moved as it relaxed. In each cell the molecules have given 3 to the face, where by the equation they give 2. The values are of the relaxed structure."]}}], "between_the_densities": {"molecules_per_nm²_with_the_lowest_energy_per_molecule": {"rev-vdW-DF2": 2.39, "r²SCAN+rVV10": 2.39, "optB88-vdW": 2.39, "BEEF-vdW": 2.39}, "one_density_is_within_0.05_eV_of_the_lowest_in_every_method": true, "energy_of_each_added_molecule_eV": {"from 2.39 to 2.98 per nm²": {"rev-vdW-DF2": -3.9, "r²SCAN+rVV10": -4.1, "optB88-vdW": -4.5, "BEEF-vdW": -3.4}, "from 2.98 to 3.98 per nm²": {"rev-vdW-DF2": -3.1, "r²SCAN+rVV10": -3.4, "optB88-vdW": -3.8, "BEEF-vdW": -2.0}}, "note": "An added molecule's energy is a small difference between two layers, which magnifies their errors several times."}, "structure_of_one_layer": {"molecules_per_nm²": 3.98, "cell_Å": [[-6.451, 5.196, 0.0], [-3.226, -5.196, 0.0], [0.0, 0.0, 48.0]], "atoms_Å": ["Zn -8.07 0.16 1.34 held", "O -4.84 1.97 1.00 held", "Zn -3.23 2.58 1.82 held", "O -6.46 -0.66 1.96 held", "Zn -6.45 5.18 3.88 held", "O -6.45 1.94 3.77 held", "Zn -4.84 2.56 4.68 held", "O -8.06 -0.67 4.76 held", "Zn -8.06 -0.01 6.64", "O -4.84 1.93 6.58", "Zn -6.45 2.58 7.53", "O -6.45 4.57 7.59", "Zn -6.37 0.02 9.37", "O -6.41 1.97 9.39", "Zn -4.81 2.58 10.47", "O -8.01 -0.60 10.32", "Zn -4.84 0.16 1.34 held", "O -4.84 -3.22 1.00 held", "Zn -3.23 -2.62 1.82 held", "O -3.23 -0.66 1.96 held", "Zn -6.45 -0.02 3.88 held", "O -3.22 1.94 3.77 held", "Zn -4.84 -2.64 4.68 held", "O -4.84 -0.67 4.76 held", "Zn -4.82 -0.05 6.64", "O -4.84 -3.25 6.61", "Zn -3.24 2.52 7.58", "O -6.45 -0.69 7.56", "Zn -3.19 -0.06 9.58", "O -3.26 1.93 9.48", "Zn -4.87 -2.73 10.55", "O -4.87 -0.70 10.50", "Zn -1.62 0.16 1.34 held", "O -8.07 1.97 1.00 held", "Zn -6.45 2.58 1.82 held", "O -6.46 4.54 1.96 held", "Zn -3.23 -0.02 3.88 held", "O -3.22 -3.26 3.77 held", "Zn -8.06 2.56 4.68 held", "O -1.61 -0.67 4.76 held", "Zn -1.64 -0.04 6.66", "O -8.09 1.97 6.60", "Zn -3.24 -2.66 7.64", "O -3.24 -0.66 7.67", "Zn -6.52 5.14 9.48", "O -3.26 -3.26 9.55", "Zn -1.56 -2.74 10.50", "O -1.60 -0.77 10.45", "O -5.57 0.23 12.84", "P -6.38 1.55 12.87", "O -7.75 1.36 12.13", "O -5.58 2.70 12.21", "C -6.69 2.07 14.58", "C -5.68 3.10 15.11", "C -6.01 3.53 16.54", "C -5.11 4.66 17.04", "C -5.46 5.13 18.46", "C -4.61 6.30 18.93", "C -4.92 6.76 20.36", "C -4.05 7.93 20.82", "C -4.15 8.26 22.31", "C -3.23 9.43 22.69", "C -2.95 9.55 24.18", "O -2.02 10.61 24.48", "H -4.30 0.42 13.59", "H -6.71 1.16 15.20", "H -7.70 2.50 14.60", "H -5.70 3.98 14.43", "H -4.66 2.69 15.06", "H -7.07 3.86 16.59", "H -5.93 2.66 17.22", "H -5.19 5.52 16.35", "H -4.05 4.34 17.01", "H -6.53 5.41 18.50", "H -5.35 4.28 19.16", "H -3.53 6.03 18.87", "H -4.73 7.16 18.24", "H -5.99 7.03 20.44", "H -4.77 5.91 21.05", "H -2.99 7.69 20.59", "H -4.28 8.82 20.21", "H -5.20 8.50 22.57", "H -3.86 7.37 22.89", "H -3.65 10.38 22.31", "H -2.26 9.30 22.17", "H -2.48 8.63 24.55", "H -3.89 9.71 24.75", "H -2.40 11.45 24.17", "O -3.44 0.62 14.16", "P -2.10 0.93 13.40", "O -2.32 1.95 12.27", "O -1.47 -0.39 12.86", "C -1.01 1.57 14.65", "C -1.58 2.75 15.45", "C -0.53 3.35 16.38", "C -1.02 4.51 17.23", "C 0.10 5.12 18.07", "C -0.34 6.29 18.95", "C 0.79 6.87 19.79", "C 0.33 8.03 20.67", "C 1.38 8.61 21.62", "C 0.79 9.75 22.44", "C 1.66 10.26 23.59", "O 0.97 11.25 24.36", "H -1.52 -0.53 11.76", "H -0.09 1.86 14.12", "H -0.74 0.73 15.32", "H -2.45 2.40 16.04", "H -1.96 3.53 14.76", "H -0.13 2.55 17.05", "H 0.32 3.69 15.77", "H -1.84 4.18 17.90", "H -1.45 5.29 16.57", "H 0.55 4.33 18.70", "H 0.91 5.47 17.39", "H -0.78 7.09 18.32", "H -1.16 5.95 19.62", "H 1.23 6.07 20.43", "H 1.61 7.21 19.13", "H -0.07 8.84 20.03", "H -0.54 7.69 21.28", "H 1.75 7.80 22.29", "H 2.26 8.96 21.04", "H -0.16 9.41 22.88", "H 0.55 10.60 21.78", "H 2.58 10.74 23.21", "H 1.96 9.41 24.24", "H 0.08 10.91 24.56", "H -7.98 -0.16 11.22", "H -5.08 -0.35 11.44"]}, "run_times": ["rev-vdW-DF2 relaxation of a molecule in VASP, with the learned potential PET-MAD-S choosing the steps, 4 runs (41 atoms): 391 to 635 s each on 32 vCPUs (AMD EPYC).", "single points of a molecule in VASP, in rev-vdW-DF2, optB88-vdW, BEEF-vdW (41 atoms): 490 s on 32 vCPUs (AMD EPYC).", "single points of a molecule in VASP, in r²SCAN+rVV10 (41 atoms): 431 s on 32 vCPUs (AMD EPYC).", "search over packings with the learned potential PET-MAD-S and D3, 20 runs (74 to 162 atoms): 680 to 2,923 s each on 32 vCPUs (AMD EPYC, Intel Xeon).", "rev-vdW-DF2 relaxation in VASP, with the learned potential PET-MAD-S choosing the steps, 13 runs (73 to 162 atoms): 431 to 3,823 s each on 32 vCPUs (AMD EPYC, Intel Xeon).", "rev-vdW-DF2 relaxation in VASP, with the learned potential PET-MAD-S choosing the steps, 6 runs (32 to 48 atoms): 388 to 1,012 s each on 16 vCPUs (AMD EPYC).", "single points in VASP, in rev-vdW-DF2, optB88-vdW, BEEF-vdW, 4 runs (73 to 162 atoms): 1,232 to 2,589 s each on 32 vCPUs (AMD EPYC, Intel Xeon).", "single points in VASP, in r²SCAN+rVV10, 6 runs (32 to 162 atoms): 813 to 3,826 s each on 32 vCPUs (AMD EPYC, Intel Xeon).", "single points in VASP, in rev-vdW-DF2, with spin, 3 runs (73 to 162 atoms): 546 to 2,876 s each on 32 vCPUs (AMD EPYC, Intel Xeon).", "single points in VASP, in rev-vdW-DF2, optB88-vdW, BEEF-vdW, 2 runs (32 to 48 atoms): 1,500 to 1,609 s each on 16 vCPUs (AMD EPYC).", "search over packings with the learned potential PET-MAD-S and D3, 10 runs (45 to 73 atoms): 221 to 539 s each on 16 vCPUs (AMD EPYC, Intel Xeon)."]}